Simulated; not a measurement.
{"material": "P-6m2 NbN(10-11) on I4₁/a BaMoO₄(101)", "family": "metals on semiconductors and insulators", "design": {"substrate": "BaMoO4", "film": "NbN P-6m2", "fit": 1}, "method": "One abrupt interface between two stoichiometric slabs in vacuum, at 0 K, with the film strained to the substrate. Indices are on the axes of each space group's standard setting. Each crystal was relaxed beforehand in r²SCAN+rVV10 in VASP. The learned potential PET-MAD ranked its faces and endings, and with D3 chose the arrangement, and but for magnetic metals and some other magnets set the film's thinning and inner displacements and each slab's far face, which DFT holds as they are. r²SCAN+rVV10 in our DFT code (PAW, 480 eV, dipole correction) relaxed up to 6 Å on each side of the interface, and the same atoms of each slab alone, for up to three pairs of endings. The values are those of the pair with the highest work of separation less the cost of its two cuts, which is the potential's less what the bare slabs gain in DFT. Band edges are those of the unstrained bulk crystals in HSE06, plus any spin–orbit shift from r²SCAN in VASP, lined up by the atoms' potentials in each slab's middle, and followed to the interface along any field there.", "check_against_measurements": {"summary": "The barriers were compared with published measurements on 249 pairs, whatever face was measured and with a pair's two barriers related by its measured gap, and were 0.45 eV off for electrons and 0.53 for holes (root mean square), with the largest misses on wide gaps. Their differences between two substrates under one metal beat predicting none, though for electrons only narrowly without the gaps of over 5 eV, but those between two metals on one substrate didn't: they were 0.44 eV off against 0.38, though 70% of those measured at 0.2 eV or more had the right sign. The works were compared with those of 62 pairs, mostly from liquid drops on ceramics or glass and then raised by 28% (the median by which the solid metals' calculated surface energies exceed their liquids' measured surface tensions), and were 0.76 J/m² too high on average, most of all on nitrides, SiC and diamond, and their differences were worse than predicting none (1.04 against 0.54 J/m²). The dipole is unchecked. Where two metals' barriers were calculated to differ by 0.65 eV or more, the measured difference was typically a third of that, so a ranking of metals is the calculation's, and may not hold in real contacts. The 25 electron barriers that were calculated at 0.6 eV or less, with 1.5 eV or more for holes, were 0.5 eV too low on average. About a fifth of the library was added after this comparison: most of its magnets, ordered alloys and semimetals, every crystal of over 24 atoms, and those with Pr, Nd or a noble gas. Eleven electron barriers with those metals, seven of them Cr's, were then 0.77 eV off, or 0.43 without Cr on BN, which was 2.2 eV too low. Three more were stopped unfinished.", "properties": {"electron barrier": {"bar": "missed, with an error in a change of substrate of 0.63 eV, against a bar of 0.40 and 1.31 for predicting no change", "least_change_taken_as_resolved": "0.65 eV"}, "hole barrier": {"bar": "missed, with an error in a change of substrate of 0.80 eV, against a bar of 0.40 and 1.71 for predicting no change", "least_change_taken_as_resolved": "0.8 eV"}}, "failed": {"a barrier's change between two metals on one substrate": "an error of 0.44 eV, against a bar of 0.40 and 0.38 for predicting no change", "work of separation": "an error in a change of 1.04 J/m², against a bar of 0.45 and 0.54 for predicting no change"}}, "known_limit": "Against measurements of liquid metals on crystals with a gap, this method's works of separation did worse than predicting no change. They are those of ideal, clean faces, and can be many times the measured ones, above all on diamond, SiC and nitrides. Our DFT code often warns that a k-mesh, which is shifted off Γ, lacks the crystal's symmetry. For 107 bulk crystals with that warning, the HSE06 gaps were within 0.1 eV of VASP's. Its effect on the slabs is untested.", "warnings": ["Nothing tests how far the two crystals would react in time, or whether this interface could be grown. Other faces, endings or oxygen contents can give very different values."], "caution": "Some of these results are doubtful; see the notes after them.", "substrate": {"formula": "BaMoO4", "space_group": "I4_1/a", "lattice_lengths_A": [5.588, 5.588, 12.626], "face": "(101)", "cells_in_the_ending": 1, "outer_planes_before_relaxing": "BaO, O at 0.5 Å, O at 1.0 Å, MoO at 1.4 Å", "on_the_relaxed_bare_face": "each element's outermost atom lies at a depth of 0.0 Å for O, 0.1 Å for Ba and 1.1 Å for Mo", "hse06_gap_eV": 5.52, "r2scan_rvv10_gap_without_spin_orbit_coupling_eV": 4.45, "spin_orbit_coupling_included": true, "bare_ionisation_energy_eV": 6.61, "bare_electron_affinity_eV": 1.08}, "film": {"formula": "NbN", "space_group": "P-6m2", "lattice_lengths_A": [2.948, 2.948, 2.873], "face": "(10-11)", "cells_in_the_ending": 1, "outer_planes_before_relaxing": "Nb, N at 0.3 Å, Nb at 1.9 Å, N at 2.2 Å", "on_the_relaxed_bare_face": "each element's outermost atom lies at a depth of 0.0 Å for Nb and 0.4 Å for N", "note": "The lattice lengths are the unstrained crystal's, and the bare levels the strained film's.", "bare_work_function_eV": 3.76}, "fit": "7 cells of NbN(10-11) on 2 of BaMoO₄(101), with [10-1-2] along [11-1], in 77.2 Å² and 194 atoms; the film is strained by +1.6% and −4.2% in the plane and +0.8% along its normal", "values": {"electron_barrier_eV": 0.28, "hole_barrier_eV": 5.25, "work_of_separation_J_per_m2": 2.17, "shortest_distance_across_A": 1.9, "interface_dipole_eV": 2.4}, "standard_errors": {"electron_barrier_eV": 0.2, "hole_barrier_eV": 0.2, "interface_dipole_eV": 0.2}, "definitions": {"electron_barrier_eV": "The substrate's conduction edge less the Fermi level.", "hole_barrier_eV": "The Fermi level less the substrate's valence edge.", "work_of_separation_J_per_m2": "The energy to part the interface into two relaxed slabs, with the film still strained.", "shortest_distance_across_A": "The shortest distance between an atom of the substrate and one of the film.", "interface_dipole_eV": "How far joining raises the film's levels against the substrate's, from where a common vacuum level puts them.", "standard_errors": "Rough allowances for tied endings, a field in a slab, charge in r²SCAN's bands or a semimetal's gap on the k-mesh. They aren't statistical, and leave out the method's own error."}, "search": ["the learned potential PET-MAD, with D3's dispersion, relaxed 32 placings, and has a work of separation of 2.29 J/m² for this one", "BaMoO₄ ends, before relaxing and in one cell of its face, in BaO, O at 0.5 Å, O at 1.0 Å, MoO at 1.4 Å", "NbN ends, before relaxing and in one cell of its face, in Nb, N at 0.3 Å, Nb at 1.9 Å, N at 2.2 Å"], "other_endings": [], "bonding": "shortest distance across 1.90 Å (Nb–O, the film's atom first); contacts within 1.17 times their covalent radii and 0.7 Å of both atoms' shortest: Nb–O 15.6 per nm² at 1.90–2.32 Å, N–Ba 2.6 per nm² at 3.04–3.14 Å", "structure": {"cell_A": [[-2.794, 6.904, 0.0], [-8.382, -6.904, 0.0], [0.0, 0.0, 46.08]], "symbols": "Ba O O O Mo O O Mo O O O Ba Ba O O O Mo O O Mo O O O Ba Ba O O O Mo O O Mo O O O Ba Ba O O O Mo O O Mo O O O Ba Ba O O O Mo O O Mo O O O Ba Ba O O O Mo O O Mo O O O Ba Ba O O O Mo O O Mo O O O Ba Ba O O O Mo O O Mo O O O Ba N Nb N Nb N Nb N Nb N Nb N Nb N Nb N Nb N Nb N Nb N Nb N Nb N Nb N Nb N Nb N Nb N Nb N Nb N Nb N Nb N Nb N Nb N Nb N Nb N Nb N Nb N Nb N Nb N Nb N Nb N Nb N Nb N Nb N Nb N Nb N Nb N Nb N Nb N Nb N Nb N Nb N Nb N Nb N Nb N Nb N Nb N Nb N Nb N Nb", "substrate_atoms": 96, "positions_from_the_learned_potential_A": [[-2.71, 1.94, 6.89], [-6.64, -0.13, 6.77], [-2.2, 4.45, 7.06], [-7.76, -3.67, 7.64], [-2.74, 5.93, 7.84], [-4.13, 0.1, 8.1], [-1.35, 1.82, 9.09], [-8.38, -3.92, 9.26], [-6.28, -1.33, 9.42], [-9.04, -2.47, 10.03], [-4.26, 2.36, 10.26], [-2.79, 0.08, 10.53], [-2.79, 4.14, 11.8], [-1.3, 1.88, 12.04], [-10.48, -0.18, 12.29], [-7.69, -1.26, 12.77], [-8.38, -5.65, 13.08], [-4.29, 2.44, 13.31], [-9.68, -2.82, 14.13], [-8.38, -1.64, 14.36], [-0.69, 0.87, 14.67], [-9.07, -0.2, 15.14], [-7.08, -2.26, 15.39], [-2.79, 2.38, 15.63], [-2.79, 6.4, 16.91], [-9.68, -2.77, 17.15], [-7.69, -4.83, 17.4], [-2.1, 1.01, 17.88], [-8.38, -3.39, 18.19], [-7.08, -2.2, 18.42], [-9.68, -0.56, 19.24], [-2.79, 0.62, 19.47], [-9.07, -3.77, 19.78], [-3.49, 2.06, 20.25], [-7.08, -0.0, 20.5], [-2.79, 4.64, 20.74], [-8.33, -5.0, 21.99], [-9.95, -0.71, 23.17], [-7.51, -2.66, 23.06], [-1.75, 3.41, 23.34], [-8.94, -1.93, 24.02], [-1.74, 0.32, 23.03], [-2.51, 1.4, 25.64], [-1.9, 3.3, 25.33], [-9.51, -1.78, 25.99], [-3.53, 4.16, 26.1], [-8.51, -4.34, 25.58], [-5.57, -2.29, 24.82], [-8.3, 1.94, 6.89], [-1.05, -0.13, 6.77], [-4.99, -2.45, 7.06], [-4.97, 3.23, 7.64], [-5.53, -0.97, 7.84], [-9.71, 0.1, 8.1], [-6.93, 1.82, 9.09], [-5.59, 2.98, 9.26], [-3.49, 5.57, 9.42], [-3.45, -2.47, 10.03], [-7.06, -4.54, 10.26], [-8.38, 0.08, 10.53], [-5.59, -2.77, 11.8], [-6.89, 1.88, 12.04], [-4.9, -0.18, 12.29], [-2.1, -1.26, 12.77], [-5.59, 1.25, 13.08], [-7.08, -4.47, 13.31], [-4.09, -2.82, 14.13], [-2.79, -1.64, 14.36], [-6.28, 0.87, 14.67], [-3.49, -0.2, 15.14], [-4.29, 4.64, 15.39], [-5.59, -4.52, 15.63], [-5.59, -0.51, 16.91], [-4.09, -2.77, 17.15], [-4.9, 2.08, 17.4], [-7.69, 1.01, 17.88], [-5.59, 3.51, 18.19], [-4.29, 4.7, 18.42], [-4.09, -0.56, 19.24], [-8.38, 0.62, 19.47], [-6.28, 3.13, 19.78], [-6.28, -4.85, 20.25], [-1.5, -0.0, 20.5], [-5.59, -2.26, 20.74], [-5.64, 1.76, 21.98], [-4.56, -0.65, 22.59], [-5.13, 4.45, 22.14], [-7.38, 1.87, 23.93], [-2.86, -1.03, 23.05], [-7.61, -0.69, 25.18], [-6.13, -4.72, 26.14], [-7.12, 1.26, 25.62], [-2.9, -1.5, 24.72], [-6.39, 3.13, 26.16], [-5.31, 0.44, 25.62], [-0.4, -0.08, 25.17], [-6.17, -5.07, 39.31], [-9.85, -0.03, 39.07], [-8.23, -0.03, 37.47], [-6.24, -4.96, 37.17], [-7.45, -5.91, 35.55], [-8.26, 0.01, 35.23], [-9.47, -0.94, 33.63], [-7.49, -5.87, 33.31], [-8.69, 1.07, 31.71], [-9.5, -0.9, 31.38], [-7.9, -4.79, 29.77], [-8.72, 1.09, 29.43], [-9.95, 0.2, 27.87], [-2.4, 5.08, 27.64], [-6.17, -1.13, 39.31], [-7.05, -2.98, 39.07], [-5.43, -2.99, 37.47], [-6.24, -1.02, 37.17], [-7.45, -1.97, 35.55], [-5.47, -2.95, 35.23], [-6.67, -3.9, 33.63], [-7.49, -1.92, 33.31], [-5.9, -1.89, 31.72], [-6.71, -3.86, 31.38], [-7.93, -0.86, 29.79], [-5.96, -1.82, 29.43], [-7.13, -2.74, 27.87], [-7.84, -4.7, 27.43], [-6.17, 2.82, 39.31], [-7.05, 0.96, 39.07], [-5.43, 0.96, 37.47], [-6.24, 2.93, 37.17], [-7.45, 1.98, 35.55], [-5.47, 1.0, 35.23], [-6.67, 0.05, 33.63], [-7.49, 2.02, 33.31], [-5.9, 2.06, 31.72], [-6.72, 0.08, 31.39], [-5.12, -3.82, 29.8], [-5.92, 2.09, 29.46], [-7.11, 1.1, 27.87], [-8.0, -0.83, 27.33], [-3.38, -0.14, 39.31], [-4.26, -2.0, 39.07], [-2.64, -2.0, 37.47], [-3.45, -0.03, 37.17], [-4.65, -0.98, 35.55], [-2.68, -1.96, 35.23], [-3.88, -2.91, 33.63], [-4.69, -0.94, 33.31], [-3.1, -0.91, 31.72], [-3.92, -2.87, 31.39], [-5.12, 0.13, 29.83], [-3.14, -0.86, 29.44], [-4.36, -1.77, 27.88], [-5.09, -3.78, 27.62], [-3.38, 3.8, 39.31], [-4.26, 1.95, 39.07], [-2.64, 1.94, 37.47], [-3.45, 3.91, 37.17], [-4.65, 2.97, 35.55], [-2.68, 1.99, 35.23], [-3.88, 1.03, 33.63], [-4.69, 3.01, 33.31], [-3.1, 3.05, 31.72], [-3.91, 1.07, 31.4], [-5.12, 4.07, 29.77], [-3.14, 3.08, 29.47], [-4.35, 2.13, 27.98], [-5.11, 0.17, 27.51], [-0.58, 0.85, 39.31], [-1.46, -1.01, 39.07], [-2.64, 5.89, 37.47], [-0.65, 0.95, 37.17], [-1.86, 0.01, 35.55], [-2.68, 5.93, 35.23], [-3.88, 4.98, 33.63], [-1.9, 0.05, 33.31], [-0.31, 0.09, 31.71], [-3.92, 5.02, 31.39], [-2.33, 1.11, 29.83], [-0.34, 0.16, 29.41], [-1.58, -0.78, 27.87], [-5.13, 4.07, 27.48], [-8.96, -2.11, 39.31], [-1.46, 2.93, 39.07], [-8.23, -3.97, 37.47], [-9.04, -2.0, 37.17], [-1.86, 3.95, 35.55], [-8.26, -3.93, 35.23], [-1.08, 2.02, 33.63], [-1.9, 3.99, 33.31], [-8.69, -2.87, 31.7], [-1.11, 2.06, 31.39], [-2.33, 5.07, 29.8], [-8.72, -2.83, 29.42], [-1.59, 3.11, 27.91], [-2.41, 1.16, 27.53]], "relaxed_positions_A": [[-2.71, 1.94, 6.89], [-6.64, -0.13, 6.77], [-2.2, 4.45, 7.06], [-7.76, -3.67, 7.64], [-2.74, 5.93, 7.84], [-4.13, 0.1, 8.1], [-1.35, 1.82, 9.09], [-8.38, -3.92, 9.26], [-6.28, -1.33, 9.42], [-9.04, -2.47, 10.03], [-4.26, 2.36, 10.26], [-2.79, 0.08, 10.53], [-2.79, 4.14, 11.8], [-1.3, 1.88, 12.04], [-10.48, -0.18, 12.29], [-7.69, -1.26, 12.77], [-8.38, -5.65, 13.08], [-4.29, 2.44, 13.31], [-9.68, -2.82, 14.13], [-8.38, -1.64, 14.36], [-0.69, 0.87, 14.67], [-9.07, -0.2, 15.14], [-7.08, -2.26, 15.39], [-2.79, 2.38, 15.63], [-2.79, 6.4, 16.91], [-9.68, -2.77, 17.15], [-7.69, -4.83, 17.4], [-2.1, 1.01, 17.88], [-8.38, -3.39, 18.19], [-7.08, -2.2, 18.42], [-9.68, -0.56, 19.24], [-2.79, 0.62, 19.47], [-9.07, -3.77, 19.78], [-3.49, 2.06, 20.25], [-7.08, -0.0, 20.5], [-2.79, 4.64, 20.74], [-8.28, -5.01, 22.12], [-10.15, -0.62, 23.02], [-7.64, -2.55, 23.04], [-1.92, 3.42, 23.2], [-9.12, -1.82, 23.99], [-1.92, 0.41, 23.01], [-2.71, 1.39, 25.62], [-2.03, 3.28, 25.08], [-9.63, -1.95, 25.94], [-3.62, 4.14, 26.01], [-8.73, -4.44, 25.54], [-5.76, -2.1, 24.74], [-8.3, 1.94, 6.89], [-1.05, -0.13, 6.77], [-4.99, -2.45, 7.06], [-4.97, 3.23, 7.64], [-5.53, -0.97, 7.84], [-9.71, 0.1, 8.1], [-6.93, 1.82, 9.09], [-5.59, 2.98, 9.26], [-3.49, 5.57, 9.42], [-3.45, -2.47, 10.03], [-7.06, -4.54, 10.26], [-8.38, 0.08, 10.53], [-5.59, -2.77, 11.8], [-6.89, 1.88, 12.04], [-4.9, -0.18, 12.29], [-2.1, -1.26, 12.77], [-5.59, 1.25, 13.08], [-7.08, -4.47, 13.31], [-4.09, -2.82, 14.13], [-2.79, -1.64, 14.36], [-6.28, 0.87, 14.67], [-3.49, -0.2, 15.14], [-4.29, 4.64, 15.39], [-5.59, -4.52, 15.63], [-5.59, -0.51, 16.91], [-4.09, -2.77, 17.15], [-4.9, 2.08, 17.4], [-7.69, 1.01, 17.88], [-5.59, 3.51, 18.19], [-4.29, 4.7, 18.42], [-4.09, -0.56, 19.24], [-8.38, 0.62, 19.47], [-6.28, 3.13, 19.78], [-6.28, -4.85, 20.25], [-1.5, -0.0, 20.5], [-5.59, -2.26, 20.74], [-5.52, 1.79, 21.96], [-4.68, -0.65, 22.54], [-5.19, 4.47, 22.07], [-7.58, 2.04, 23.53], [-2.96, -1.01, 23.0], [-8.04, -0.39, 25.28], [-6.24, -4.63, 25.99], [-7.35, 1.47, 25.18], [-3.03, -1.5, 24.68], [-6.64, 3.15, 26.06], [-5.67, 0.56, 25.57], [-0.57, -0.17, 25.13], [-6.36, -5.11, 39.28], [-10.03, -0.06, 39.03], [-8.41, -0.06, 37.44], [-6.43, -5.0, 37.14], [-7.63, -5.95, 35.52], [-8.45, -0.02, 35.2], [-9.65, -0.98, 33.6], [-7.67, -5.9, 33.28], [-8.87, 1.03, 31.67], [-9.69, -0.94, 31.35], [-8.07, -4.85, 29.73], [-8.91, 1.05, 29.4], [-10.16, 0.16, 27.81], [-2.53, 4.98, 27.6], [-6.36, -1.16, 39.28], [-7.24, -3.02, 39.03], [-5.62, -3.02, 37.44], [-6.43, -1.05, 37.14], [-7.63, -2.0, 35.52], [-5.66, -2.98, 35.2], [-6.86, -3.93, 33.6], [-7.67, -1.96, 33.28], [-6.08, -1.93, 31.68], [-6.89, -3.9, 31.35], [-8.11, -0.91, 29.74], [-6.12, -1.87, 29.42], [-7.31, -2.79, 27.87], [-8.04, -4.74, 27.4], [-6.36, 2.78, 39.28], [-7.24, 0.92, 39.03], [-5.62, 0.92, 37.44], [-6.43, 2.89, 37.14], [-7.63, 1.94, 35.52], [-5.66, 0.96, 35.2], [-6.86, 0.01, 33.6], [-7.67, 1.99, 33.28], [-6.08, 2.02, 31.68], [-6.9, 0.05, 31.35], [-5.3, -3.86, 29.76], [-6.1, 2.05, 29.44], [-7.32, 1.07, 27.88], [-8.15, -0.89, 27.37], [-3.56, -0.18, 39.28], [-4.44, -2.03, 39.03], [-2.83, -2.04, 37.44], [-3.63, -0.07, 37.14], [-4.84, -1.01, 35.52], [-2.86, -1.99, 35.2], [-4.06, -2.95, 33.6], [-4.88, -0.97, 33.28], [-3.29, -0.95, 31.67], [-4.1, -2.91, 31.35], [-5.31, 0.08, 29.77], [-3.32, -0.9, 29.41], [-4.55, -1.81, 27.87], [-5.28, -3.81, 27.57], [-3.56, 3.77, 39.28], [-4.44, 1.91, 39.03], [-2.83, 1.91, 37.44], [-3.63, 3.88, 37.14], [-4.84, 2.93, 35.52], [-2.86, 1.95, 35.2], [-4.06, 1.0, 33.6], [-4.88, 2.97, 33.28], [-3.29, 3.01, 31.68], [-4.1, 1.03, 31.36], [-5.3, 4.04, 29.72], [-3.32, 3.03, 29.46], [-4.55, 2.11, 27.94], [-5.37, 0.14, 27.46], [-0.77, 0.81, 39.28], [-1.65, -1.05, 39.03], [-2.83, 5.85, 37.44], [-0.84, 0.92, 37.14], [-2.04, -0.03, 35.52], [-2.86, 5.9, 35.2], [-4.06, 4.94, 33.6], [-2.08, 0.01, 33.28], [-0.49, 0.05, 31.67], [-4.1, 4.99, 31.35], [-2.52, 1.06, 29.79], [-0.52, 0.11, 29.39], [-1.75, -0.84, 27.84], [-5.3, 4.03, 27.44], [-9.15, -2.15, 39.28], [-1.65, 2.9, 39.03], [-8.41, -4.01, 37.44], [-9.22, -2.04, 37.14], [-2.04, 3.92, 35.52], [-8.45, -3.97, 35.2], [-1.27, 1.98, 33.6], [-2.08, 3.96, 33.28], [-8.87, -2.91, 31.67], [-1.3, 2.02, 31.36], [-2.51, 5.02, 29.76], [-8.88, -2.88, 29.42], [-1.74, 3.05, 27.93], [-2.59, 1.13, 27.5]], "largest_force_eV_per_A": 0.067}, "notes_on_the_results": {"warnings": ["The Fermi level has reached r²SCAN's own conduction band, whose carriers hold it back, so the barriers are less sure. The edges are read just behind the relaxed atoms.", "The joined cell has rearranged, moving an atom of O in BaMoO₄ by 2.8 Å, and another search could end elsewhere."]}, "run_times": ["structure search with the learned potential PET-MAD and D3 (194 atoms): 623 s on 16 vCPUs (AMD EPYC).", "r²SCAN+rVV10 potentials and edges of a bulk crystal in our DFT code (12 atoms): 6 s on 16 vCPUs (AMD EPYC).", "HSE06 band edges of a bulk crystal in our DFT code (12 atoms): 9 s on 16 vCPUs (AMD EPYC).", "r²SCAN+rVV10 relaxation of a slab in our DFT code, 4 runs (96 to 194 atoms): 196 to 1,571 s each on 16 vCPUs (Intel Xeon).", "r²SCAN+rVV10 single point of a slab in our DFT code (194 atoms): 320 s on 60 vCPUs (AMD EPYC).", "r²SCAN+rVV10 single point of a slab in our DFT code, 2 runs (96 to 98 atoms): 221 to 281 s each on 16 vCPUs (Intel Xeon)."]}